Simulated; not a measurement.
{"series": "Thermal ALD on hexagonal MoSi₂(10-11) from Mo(C6H6)2", "what_changes": "the co-reactant", "about": "These values are gathered from the members' own records, and the series may have further members that aren't given here. A pair of members is compared in the methods that have both. The methods disagree on it if two put it in opposite orders, each by more than any stated margin, and it's otherwise too close to tell if one is within that margin. Signs are counted likewise. A percentage is null where the mean size is within the margin. Agreement between methods doesn't show that they're right.", "quantities": [{"quantity": "the width of the film's window of self-limited growth up to 400 °C, in K (25 for each temperature in it)", "methods_and_checks": ["Our own mean-field simulations of thermal ALD on one face of the film, every 25 °C from 50 to 650 °C, with rate constants from plane-wave DFT: rev-vdW-DF2's structures and vibrations, and each functional's single points. Doses are 10 Pa of the precursor for 2 s and 100 Pa of each co-reactant for 10 s. optB88-vdW is close kin to rev-vdW-DF2, and RPBE has no dispersion, which can give a molecule a false barrier to landing. The model has only the film's own surface and buries free carbon only where a quantity says so, so it can miss the decomposition that ends a real window. It assumes that by-products never return, so that an uphill cycle can run, that a dose of Si or B limits itself, and that just one layer of a compound film can react in a cycle, and mixes freely. It also assumes that H and a co-reactant's own species don't crowd the precursor's, though in DFT's layers they do. Many windows rest on that, so a note gives rev-vdW-DF2's value with shared crowding where it differs. Each cycle has its own list of steps, whose choice can change a carbon-bearing precursor's growth hundreds of times, and decide whether there is any. A full layer can jam, since a step's products need their whole size in it, which can give a false lack of growth. Growth can be very sensitive to those sizes: making one residue 7% smaller cut one cycle's a hundredfold, and giving fragments that differ only in H their own sizes, in place of one, moved some onsets by over 200 K, in several functionals alike. Growth counts as the film's where it's near its composition, the precursor doesn't go on depositing with its residues, and no one foreign solid stays favoured, with over one atom a nm² of its foreign elements on the face, through all the doses (in unlimited growth, the precursor's) of the last cycle, or of most of the last ones where they swing. One usually is after some dose, so a real film may be impure. Growth doesn't count as self-limited where a longer dose of the precursor, or of a co-reactant with Al or Zn, was found to raise the deposit steeply, to several layers. All four functionals put every checked deposition from a halide, a carbonyl or RuO4 too far uphill, by about half of its enthalpy's mean size, so a lack of growth, or etching, may be false even where they agree. This model missed our pass mark against published processes (70% of each outcome right, and temperatures within 50 K, better than guessing their median and 75% in order). So did an earlier version, whose cases guided its changes. It ran at its own doses, on flat faces, and is fitted to no case, but wasn't built blind to any. Growth counted, self-limited or not, at any temperature that the paper tried, unless one foreign solid stayed favoured. The figures are rev-vdW-DF2's. Its new cases are too few for a pass. Of 6 processes that grew the metal, it grew it in 3, but all of those are just old cases with one more dose. In 6 that grew an oxide or a nitride, it grew no metal, but nothing else either. For 7 precursors, its temperatures of decomposition were a mean 219 K from the published ones (42% of the absolute temperature; +162 K with its sign), or 120 K (23%; +40 K) if their carbon can become graphite, against 85 K for guessing their median. Many of the published ones are only upper bounds, and one is disputed. On the old cases, which are no test of the changes, it grew the metal in 19 of the 24 that did (RPBE in 4, and rev-vdW-DF2 in 2 if every adsorbate crowds every other), and wrongly in 3 of the 11 that didn't. It was off by 78 K (16%; +58 K) in 18 lowest reported temperatures of growth, against 47 K for guessing, and by 267 K (50%; +255 K) in 8 of decomposition, or 126 K (24%; +37 K) with graphite, against 86 K. Temperatures outside 50 to 650 °C count as those ends, and without graphite 9 of the 15 precursors didn't decompose below 650 °C. Most of the processes that grew the metal burn the ligands of Ru, Rh or Ir, and none confirms the model's growth from a chloride, or of a silicide or an aluminide. The model also missed our pass mark on published processes for Co, Cu, Ni, Pt, W and four nitrides, with no silicide or aluminide among them. They were listed beforehand, but the model was then changed after runs on closely related cycles, and a few weren't calculated. In rev-vdW-DF2 it grew the metal in 13 of 15 that did (7 if every adsorbate crowds every other, and 4 in RPBE), though two of those were only a Cu precursor's own decomposition. The count stayed at 13 until more of nitrogen's steps were added, which made it 14, but that came after these results had been seen, so the gain is no test. It grew the metal in just 2 of 12 more that had been set aside as poorer tests. It grew a conducting nitride in 2 of 10 that did, and only from 450 °C. Of 28 that gave an oxide, another nitride or nothing, it wrongly grew the conductor in 11 (4 with that crowding), and nothing in 14. With O₂ or O₃ as the only co-reactant, all 12 processes of Co, Cu, Ni and W really gave oxides, but it gave the metal in 7. It was off by a mean 122 K (23% of the absolute temperature; +89 K with its sign) in 11 lowest reported temperatures of growth, most of all on the nitrides, against 79 K for guessing their median. In 11 temperatures of decomposition, many only bounds and none on Cu or Ni, it was off by 264 K (51%; +264 K), or 135 K (26%; +84 K) with graphite, against 66 K. Those figures count as 650 °C the 2 that didn't grow below that, and the 7 that didn't decompose (1 with graphite)."], "members": [{"member": "Si2Cl6 and then H2", "note": "The precursor's carbon has no sink in the model's main runs, so any that stays shuts the face, and limits the growth by assumption. A lack of deposition by the precursor alone, or a window's upper end, is therefore no sign that it's stable. In the other limit, if its carbon can also become graphite with no barrier, which may be too easy, the precursor alone first goes on depositing at 525 °C in rev-vdW-DF2. Only bare C atoms and chains become graphite, so any other fragments can jam the face, and delay that by over 100 K. ", "rev-vdW-DF2": 0.0, "r²SCAN+rVV10": 0.0, "optB88-vdW": 0.0, "RPBE": 0.0}, {"member": "Si2H6", "note": "The precursor's carbon has no sink in the model's main runs, so any that stays shuts the face, and limits the growth by assumption. A lack of deposition by the precursor alone, or a window's upper end, is therefore no sign that it's stable. In the other limit, if its carbon can also become graphite with no barrier, which may be too easy, the precursor alone first goes on depositing at 525 °C in rev-vdW-DF2. Only bare C atoms and chains become graphite, so any other fragments can jam the face, and delay that by over 100 K. ", "rev-vdW-DF2": 0.0, "r²SCAN+rVV10": 0.0, "optB88-vdW": 0.0, "RPBE": 0.0}, {"member": "Si3H8", "note": "The precursor's carbon has no sink in the model's main runs, so any that stays shuts the face, and limits the growth by assumption. A lack of deposition by the precursor alone, or a window's upper end, is therefore no sign that it's stable. In the other limit, if its carbon can also become graphite with no barrier, which may be too easy, the precursor alone first goes on depositing at 525 °C in rev-vdW-DF2. Only bare C atoms and chains become graphite, so any other fragments can jam the face, and delay that by over 100 K. ", "rev-vdW-DF2": 0.0, "r²SCAN+rVV10": 0.0, "optB88-vdW": 0.0, "RPBE": 0.0}, {"member": "SiCl4 and then H2", "note": "The precursor's carbon has no sink in the model's main runs, so any that stays shuts the face, and limits the growth by assumption. A lack of deposition by the precursor alone, or a window's upper end, is therefore no sign that it's stable. In the other limit, if its carbon can also become graphite with no barrier, which may be too easy, the precursor alone first goes on depositing at 525 °C in rev-vdW-DF2. Only bare C atoms and chains become graphite, so any other fragments can jam the face, and delay that by over 100 K. ", "rev-vdW-DF2": 0.0, "r²SCAN+rVV10": 0.0, "optB88-vdW": 0.0, "RPBE": 0.0}, {"member": "SiH2I2", "note": "The precursor's carbon has no sink in the model's main runs, so any that stays shuts the face, and limits the growth by assumption. A lack of deposition by the precursor alone, or a window's upper end, is therefore no sign that it's stable. In the other limit, if its carbon can also become graphite with no barrier, which may be too easy, the precursor alone first goes on depositing at 525 °C in rev-vdW-DF2. Only bare C atoms and chains become graphite, so any other fragments can jam the face, and delay that by over 100 K. Near or below the simulated amounts of I*, DFT's layers rebuild the face or react, so their saturation is unsure, and a real face may go on reacting.", "rev-vdW-DF2": 0.0, "r²SCAN+rVV10": 0.0, "optB88-vdW": 0.0, "RPBE": 0.0}, {"member": "SiH3CH3", "note": "The precursor's carbon has no sink in the model's main runs, so any that stays shuts the face, and limits the growth by assumption. A lack of deposition by the precursor alone, or a window's upper end, is therefore no sign that it's stable. In the other limit, if its carbon can also become graphite with no barrier, which may be too easy, the precursor alone first goes on depositing at 525 °C in rev-vdW-DF2. Only bare C atoms and chains become graphite, so any other fragments can jam the face, and delay that by over 100 K. ", "rev-vdW-DF2": 0.0, "r²SCAN+rVV10": 0.0, "optB88-vdW": 0.0, "RPBE": 0.0}, {"member": "SiH3Cl", "note": "The precursor's carbon has no sink in the model's main runs, so any that stays shuts the face, and limits the growth by assumption. A lack of deposition by the precursor alone, or a window's upper end, is therefore no sign that it's stable. In the other limit, if its carbon can also become graphite with no barrier, which may be too easy, the precursor alone first goes on depositing at 525 °C in rev-vdW-DF2. Only bare C atoms and chains become graphite, so any other fragments can jam the face, and delay that by over 100 K. ", "rev-vdW-DF2": 0.0, "r²SCAN+rVV10": 0.0, "optB88-vdW": 0.0, "RPBE": 0.0}, {"member": "SiH3N(CH3)2", "note": "The precursor's carbon has no sink in the model's main runs, so any that stays shuts the face, and limits the growth by assumption. A lack of deposition by the precursor alone, or a window's upper end, is therefore no sign that it's stable. In the other limit, if its carbon can also become graphite with no barrier, which may be too easy, the precursor alone first goes on depositing at 525 °C in rev-vdW-DF2. Only bare C atoms and chains become graphite, so any other fragments can jam the face, and delay that by over 100 K. ", "rev-vdW-DF2": 0.0, "r²SCAN+rVV10": 0.0, "optB88-vdW": 0.0, "RPBE": 0.0}, {"member": "SiH4", "note": "The precursor's carbon has no sink in the model's main runs, so any that stays shuts the face, and limits the growth by assumption. A lack of deposition by the precursor alone, or a window's upper end, is therefore no sign that it's stable. In the other limit, if its carbon can also become graphite with no barrier, which may be too easy, the precursor alone first goes on depositing at 525 °C in rev-vdW-DF2. Only bare C atoms and chains become graphite, so any other fragments can jam the face, and delay that by over 100 K. ", "rev-vdW-DF2": 0.0, "r²SCAN+rVV10": 0.0, "optB88-vdW": 0.0, "RPBE": 0.0}, {"member": "SiH4 and then H2", "note": "The precursor's carbon has no sink in the model's main runs, so any that stays shuts the face, and limits the growth by assumption. A lack of deposition by the precursor alone, or a window's upper end, is therefore no sign that it's stable. In the other limit, if its carbon can also become graphite with no barrier, which may be too easy, the precursor alone first goes on depositing at 525 °C in rev-vdW-DF2. Only bare C atoms and chains become graphite, so any other fragments can jam the face, and delay that by over 100 K. ", "rev-vdW-DF2": 0.0, "r²SCAN+rVV10": 0.0, "optB88-vdW": 0.0, "RPBE": 0.0}, {"member": "SiHCl3 and then H2", "note": "The precursor's carbon has no sink in the model's main runs, so any that stays shuts the face, and limits the growth by assumption. A lack of deposition by the precursor alone, or a window's upper end, is therefore no sign that it's stable. In the other limit, if its carbon can also become graphite with no barrier, which may be too easy, the precursor alone first goes on depositing at 525 °C in rev-vdW-DF2. Only bare C atoms and chains become graphite, so any other fragments can jam the face, and delay that by over 100 K. ", "rev-vdW-DF2": 0.0, "r²SCAN+rVV10": 0.0, "optB88-vdW": 0.0, "RPBE": 0.0}], "agreement": {"margin": 25.0, "all methods but RPBE": {"on_each_member's_sign": {"agree": 0, "disagree": 0, "too_close_to_tell": 11}, "on_each_pair's_order": {"agree": 0, "disagree": 0, "too_close_to_tell": 55}}, "all methods": {"on_each_member's_sign": {"agree": 0, "disagree": 0, "too_close_to_tell": 11}, "on_each_pair's_order": {"agree": 0, "disagree": 0, "too_close_to_tell": 55}}, "r²SCAN+rVV10 against rev-vdW-DF2": {"on_each_member's_sign": {"agree": 0, "disagree": 0, "too_close_to_tell": 11}, "on_each_pair's_order": {"agree": 0, "disagree": 0, "too_close_to_tell": 55}, "mean_difference": 0.0, "mean_absolute_difference_as_percent_of_the_mean_size": null, "mean_absolute_difference_in_changes_between_members_as_percent_of_their_mean_size": null}, "optB88-vdW against rev-vdW-DF2": {"on_each_member's_sign": {"agree": 0, "disagree": 0, "too_close_to_tell": 11}, "on_each_pair's_order": {"agree": 0, "disagree": 0, "too_close_to_tell": 55}, "mean_difference": 0.0, "mean_absolute_difference_as_percent_of_the_mean_size": null, "mean_absolute_difference_in_changes_between_members_as_percent_of_their_mean_size": null}, "RPBE against rev-vdW-DF2": {"on_each_member's_sign": {"agree": 0, "disagree": 0, "too_close_to_tell": 11}, "on_each_pair's_order": {"agree": 0, "disagree": 0, "too_close_to_tell": 55}, "mean_difference": 0.0, "mean_absolute_difference_as_percent_of_the_mean_size": null, "mean_absolute_difference_in_changes_between_members_as_percent_of_their_mean_size": null}}}]}